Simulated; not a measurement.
{"material": "P6/mmm LaGa₂(10-11) on F-43m BN(110)", "family": "metals on semiconductors and insulators", "design": {"substrate": "BN F-43m", "film": "LaGa2", "fit": 1}, "method": "One abrupt interface between two stoichiometric slabs in vacuum, at 0 K, with the film strained to the substrate. Indices are on the axes of each space group's standard setting. Each crystal was relaxed beforehand in r²SCAN+rVV10 in VASP. The learned potential PET-MAD ranked its faces and endings, and with D3 chose the arrangement, and but for magnetic metals and some other magnets set the film's thinning and inner displacements and each slab's far face, which DFT holds as they are. r²SCAN+rVV10 in our DFT code (PAW, 480 eV, dipole correction) relaxed up to 6 Å on each side of the interface, and the same atoms of each slab alone, for up to three pairs of endings. The values are those of the pair with the highest work of separation less the cost of its two cuts, which is the potential's less what the bare slabs gain in DFT. Band edges are those of the unstrained bulk crystals in HSE06, plus any spin–orbit shift from r²SCAN in VASP, lined up by the atoms' potentials in each slab's middle, and followed to the interface along any field there.", "check_against_measurements": {"summary": "The barriers were compared with published measurements on 249 pairs, whatever face was measured and with a pair's two barriers related by its measured gap, and were 0.45 eV off for electrons and 0.53 for holes (root mean square), with the largest misses on wide gaps. Their differences between two substrates under one metal beat predicting none, though for electrons only narrowly without the gaps of over 5 eV, but those between two metals on one substrate didn't: they were 0.44 eV off against 0.38, though 70% of those measured at 0.2 eV or more had the right sign. The works were compared with those of 62 pairs, mostly from liquid drops on ceramics or glass and then raised by 28% (the median by which the solid metals' calculated surface energies exceed their liquids' measured surface tensions), and were 0.76 J/m² too high on average, most of all on nitrides, SiC and diamond, and their differences were worse than predicting none (1.04 against 0.54 J/m²). The dipole is unchecked. Where two metals' barriers were calculated to differ by 0.65 eV or more, the measured difference was typically a third of that, so a ranking of metals is the calculation's, and may not hold in real contacts. The 25 electron barriers that were calculated at 0.6 eV or less, with 1.5 eV or more for holes, were 0.5 eV too low on average. About a fifth of the library was added after this comparison: most of its magnets, ordered alloys and semimetals, every crystal of over 24 atoms, and those with Pr, Nd or a noble gas. Eleven electron barriers with those metals, seven of them Cr's, were then 0.77 eV off, or 0.43 without Cr on BN, which was 2.2 eV too low. Three more were stopped unfinished.", "properties": {"electron barrier": {"bar": "missed, with an error in a change of substrate of 0.63 eV, against a bar of 0.40 and 1.31 for predicting no change", "least_change_taken_as_resolved": "0.65 eV"}, "hole barrier": {"bar": "missed, with an error in a change of substrate of 0.80 eV, against a bar of 0.40 and 1.71 for predicting no change", "least_change_taken_as_resolved": "0.8 eV"}}, "failed": {"a barrier's change between two metals on one substrate": "an error of 0.44 eV, against a bar of 0.40 and 0.38 for predicting no change", "work of separation": "an error in a change of 1.04 J/m², against a bar of 0.45 and 0.54 for predicting no change"}}, "known_limit": "Against measurements of liquid metals on crystals with a gap, this method's works of separation did worse than predicting no change. They are those of ideal, clean faces, and can be many times the measured ones, above all on diamond, SiC and nitrides. Our DFT code often warns that a k-mesh, which is shifted off Γ, lacks the crystal's symmetry. For 107 bulk crystals with that warning, the HSE06 gaps were within 0.1 eV of VASP's. Its effect on the slabs is untested.", "warnings": ["Nothing tests how far the two crystals would react in time, or whether this interface could be grown. Other faces, endings or oxygen contents can give very different values."], "substrate": {"formula": "BN", "space_group": "F-43m", "lattice_lengths_A": [3.611, 3.611, 3.611], "face": "(110)", "cells_in_the_ending": 1, "outer_planes_before_relaxing": "BN, BN at 1.3 Å, BN at 2.6 Å", "on_the_relaxed_bare_face": "each element's outermost atom lies at a depth of 0.0 Å for N and 0.2 Å for B", "hse06_gap_eV": 5.79, "r2scan_rvv10_gap_without_spin_orbit_coupling_eV": 4.96, "spin_orbit_coupling_included": false, "bare_ionisation_energy_eV": 7.96, "bare_electron_affinity_eV": 2.17}, "film": {"formula": "LaGa2", "space_group": "P6/mmm", "lattice_lengths_A": [4.283, 4.283, 4.457], "face": "(10-11)", "cells_in_the_ending": 1, "outer_planes_before_relaxing": "Ga, La at 0.5 Å, Ga at 1.0 Å, Ga at 2.9 Å", "on_the_relaxed_bare_face": "each element's outermost atom lies at a depth of 0.0 Å for Ga and 0.3 Å for La", "note": "The lattice lengths are the unstrained crystal's, and the bare levels the strained film's.", "bare_work_function_eV": 3.68}, "fit": "3 cells of LaGa₂(10-11) on 8 of BN(110), with [11-2-3] along [1-1-1], in 73.7 Å² and 221 atoms; the film is strained by +1.7% and −2.7% in the plane and +0.5% along its normal", "values": {"electron_barrier_eV": 2.29, "hole_barrier_eV": 3.5, "work_of_separation_J_per_m2": 1.01, "shortest_distance_across_A": 2.12, "interface_dipole_eV": -0.77}, "standard_errors": {}, "definitions": {"electron_barrier_eV": "The substrate's conduction edge less the Fermi level.", "hole_barrier_eV": "The Fermi level less the substrate's valence edge.", "work_of_separation_J_per_m2": "The energy to part the interface into two relaxed slabs, with the film still strained.", "shortest_distance_across_A": "The shortest distance between an atom of the substrate and one of the film.", "interface_dipole_eV": "How far joining raises the film's levels against the substrate's, from where a common vacuum level puts them."}, "search": ["the learned potential PET-MAD, with D3's dispersion, relaxed 32 placings, and has a work of separation of 1.04 J/m² for this one", "BN ends, before relaxing and in one cell of its face, in BN, BN at 1.3 Å, BN at 2.6 Å", "LaGa₂ ends, before relaxing and in one cell of its face, in Ga, La at 0.5 Å, Ga at 1.0 Å, Ga at 2.9 Å"], "other_endings": [], "bonding": "shortest distance across 2.12 Å (Ga–B, the film's atom first); contacts within 1.17 times their covalent radii and 0.7 Å of both atoms' shortest: Ga–B 1.4 per nm² at 2.12 Å, Ga–N 2.7 per nm² at 2.13 Å, La–N 6.8 per nm² at 2.53–2.99 Å, La–B 4.1 per nm² at 2.74–3.01 Å", "structure": {"cell_A": [[5.106, 3.611, 0.0], [-5.106, 10.832, 0.0], [0.0, 0.0, 40.32]], "symbols": "B N B N B N B N B N B N B N B N B N B N B N B N B N B N B N B N B N B N B N B N B N B N B N B N B N B N B N B N B N B N B N B N B N B N B N B N B N B N B N B N B N B N B N B N B N B N B N B N B N B N B N B N B N B N B N B N B N B N B N B N B N B N B N B N B N B N B N B N B N B N B N B N B N B N B N B N B N B N B N B N B N B N B N B N B N B N B N B N Ga La Ga Ga La Ga Ga La Ga Ga La Ga Ga La Ga Ga La Ga Ga La Ga Ga La Ga Ga La Ga Ga La Ga Ga La Ga Ga La Ga Ga La Ga Ga La Ga Ga La Ga", "substrate_atoms": 176, "positions_from_the_learned_potential_A": [[-2.55, 10.64, 7.01], [-1.28, 9.99, 6.79], [-1.28, 9.02, 8.01], [-2.55, 8.14, 8.03], [-2.55, 7.22, 9.35], [-1.28, 9.93, 9.33], [-1.28, 9.03, 10.6], [-2.55, 8.12, 10.6], [-2.55, 10.83, 11.88], [-1.28, 9.93, 11.88], [-1.28, 9.03, 13.16], [-2.55, 8.12, 13.16], [-2.55, 7.22, 14.43], [-1.28, 9.93, 14.43], [-1.28, 9.03, 15.71], [-2.55, 8.12, 15.71], [-2.55, 7.22, 16.95], [-1.28, 9.93, 16.99], [-1.27, 9.06, 18.29], [-2.55, 8.17, 18.3], [-2.54, 7.09, 19.32], [-1.27, 10.02, 19.57], [2.55, 3.42, 7.01], [3.83, 2.76, 6.79], [-1.28, 12.63, 8.01], [-2.55, 11.76, 8.03], [-2.55, 10.83, 9.35], [-1.28, 13.54, 9.33], [-1.28, 12.64, 10.6], [-2.55, 11.73, 10.6], [2.55, 3.61, 11.88], [3.83, 2.71, 11.88], [-1.28, 12.64, 13.16], [-2.55, 11.73, 13.16], [-2.55, 10.83, 14.43], [3.83, 2.71, 14.43], [-1.28, 12.64, 15.71], [-2.55, 11.73, 15.71], [-2.56, 10.83, 16.94], [3.82, 2.71, 16.98], [-1.28, 12.64, 18.25], [-2.57, 11.74, 18.27], [-2.55, 10.67, 19.31], [-1.29, 13.53, 19.51], [-0.0, 3.42, 7.01], [1.28, 2.76, 6.79], [1.28, 1.8, 8.01], [-0.0, 0.92, 8.03], [0.0, 14.44, 9.35], [1.28, 2.71, 9.33], [1.28, 1.81, 10.6], [0.0, 0.9, 10.6], [-0.0, 3.61, 11.88], [1.28, 2.71, 11.88], [1.28, 1.81, 13.16], [0.0, 0.9, 13.16], [5.11, 3.61, 14.43], [1.28, 2.71, 14.43], [1.28, 1.81, 15.71], [-0.0, 0.9, 15.71], [5.09, 3.6, 16.95], [1.27, 2.7, 16.99], [1.26, 1.8, 18.28], [-0.02, 0.91, 18.3], [-0.04, 14.26, 19.31], [1.24, 2.71, 19.53], [-0.0, 7.03, 7.01], [1.28, 6.38, 6.79], [1.28, 5.41, 8.01], [-0.0, 4.53, 8.03], [0.0, 3.61, 9.35], [1.28, 6.32, 9.33], [1.28, 5.42, 10.6], [0.0, 4.51, 10.6], [-0.0, 7.22, 11.88], [1.28, 6.32, 11.88], [1.28, 5.42, 13.16], [0.0, 4.51, 13.16], [-0.0, 3.61, 14.43], [1.28, 6.32, 14.43], [1.28, 5.42, 15.71], [-0.0, 4.51, 15.71], [0.0, 3.6, 16.94], [1.28, 6.33, 16.98], [1.29, 5.42, 18.27], [0.01, 4.55, 18.28], [0.01, 3.43, 19.26], [1.28, 6.42, 19.49], [-0.0, 10.64, 7.01], [1.28, 9.99, 6.79], [1.28, 9.02, 8.01], [-0.0, 8.14, 8.03], [0.0, 7.22, 9.35], [1.28, 9.93, 9.33], [1.28, 9.03, 10.6], [0.0, 8.12, 10.6], [-0.0, 10.83, 11.88], [1.28, 9.93, 11.88], [1.28, 9.03, 13.16], [-0.0, 8.12, 13.16], [-0.0, 7.22, 14.43], [1.28, 9.93, 14.43], [1.28, 9.03, 15.71], [-0.0, 8.12, 15.71], [0.01, 7.22, 16.95], [1.28, 9.94, 16.98], [1.28, 9.06, 18.25], [0.0, 8.18, 18.28], [0.04, 7.09, 19.28], [1.31, 9.97, 19.51], [-0.0, 14.25, 7.01], [-3.83, 9.99, 6.79], [-3.83, 9.02, 8.01], [-0.0, 11.76, 8.03], [0.0, 10.83, 9.35], [-3.83, 9.93, 9.33], [-3.83, 9.03, 10.6], [0.0, 11.73, 10.6], [5.11, 3.61, 11.88], [-3.83, 9.93, 11.88], [-3.83, 9.03, 13.16], [-0.0, 11.73, 13.16], [-0.0, 10.83, 14.43], [-3.83, 9.93, 14.43], [-3.83, 9.03, 15.71], [-0.0, 11.73, 15.71], [-0.0, 10.84, 16.97], [-3.84, 9.93, 16.98], [-3.84, 9.02, 18.23], [0.0, 11.76, 18.27], [0.02, 10.81, 19.48], [-3.84, 9.99, 19.56], [2.55, 7.03, 7.01], [-1.28, 2.76, 6.79], [3.83, 5.41, 8.01], [2.55, 4.53, 8.03], [2.55, 3.61, 9.35], [3.83, 6.32, 9.33], [3.83, 5.42, 10.6], [2.55, 4.51, 10.6], [2.55, 7.22, 11.88], [3.83, 6.32, 11.88], [3.83, 5.42, 13.16], [2.55, 4.51, 13.16], [2.55, 3.61, 14.43], [3.83, 6.32, 14.43], [3.83, 5.42, 15.71], [2.55, 4.51, 15.71], [2.54, 3.61, 16.98], [3.82, 6.32, 16.99], [3.81, 5.39, 18.27], [2.54, 4.53, 18.3], [2.53, 3.53, 19.57], [-1.29, 2.8, 19.52], [-2.55, 7.03, 7.01], [-1.28, 6.38, 6.79], [-1.28, 5.41, 8.01], [2.55, 8.14, 8.03], [2.55, 7.22, 9.35], [-1.28, 6.32, 9.33], [-1.28, 5.42, 10.6], [2.55, 8.12, 10.6], [-2.55, 7.22, 11.88], [-1.28, 6.32, 11.88], [-1.28, 5.42, 13.16], [2.55, 8.12, 13.16], [2.55, 7.22, 14.43], [-1.28, 6.32, 14.43], [-1.28, 5.42, 15.71], [2.55, 8.12, 15.71], [2.56, 7.22, 16.95], [-1.27, 6.33, 16.99], [-1.26, 5.41, 18.26], [2.56, 8.17, 18.27], [2.55, 7.08, 19.28], [-1.24, 6.41, 19.55], [-2.98, 7.21, 33.53], [-3.37, 10.26, 33.27], [-0.22, 11.11, 32.86], [-1.21, 9.69, 31.0], [-3.16, 6.95, 30.36], [-3.39, 10.23, 30.0], [0.8, 12.55, 28.09], [-1.14, 9.8, 27.6], [-3.07, 7.06, 27.12], [-2.33, 11.68, 25.34], [-4.22, 9.06, 24.73], [-1.08, 10.01, 24.13], [-2.12, 8.42, 22.48], [-2.16, 12.1, 21.68], [0.83, 12.5, 21.34], [0.43, 4.8, 33.53], [0.03, 7.85, 33.27], [-1.92, 5.1, 32.86], [2.19, 7.29, 31.0], [0.24, 4.54, 30.36], [0.01, 7.82, 30.0], [-0.9, 6.53, 28.09], [2.27, 7.4, 27.6], [0.33, 4.66, 27.12], [1.05, 9.39, 25.24], [-0.86, 6.62, 24.76], [2.27, 7.46, 24.42], [1.37, 6.19, 22.55], [0.96, 9.41, 21.94], [-1.02, 6.3, 21.73], [-1.28, 13.23, 33.53], [3.43, 5.44, 33.27], [1.48, 2.69, 32.86], [0.49, 1.27, 31.0], [-1.46, 12.96, 30.36], [3.42, 5.41, 30.0], [2.5, 4.12, 28.09], [0.57, 1.38, 27.6], [-1.37, 13.08, 27.12], [-0.59, 3.33, 25.25], [2.61, 4.21, 24.79], [0.77, 1.53, 24.21], [4.8, 3.66, 22.57], [-0.47, 3.22, 22.02], [2.65, 4.4, 21.57]], "relaxed_positions_A": [[-2.55, 10.64, 7.01], [-1.28, 9.99, 6.79], [-1.28, 9.02, 8.01], [-2.55, 8.14, 8.03], [-2.55, 7.22, 9.35], [-1.28, 9.93, 9.33], [-1.28, 9.03, 10.6], [-2.55, 8.12, 10.6], [-2.55, 10.83, 11.88], [-1.28, 9.93, 11.88], [-1.28, 9.03, 13.16], [-2.55, 8.12, 13.16], [-2.55, 7.22, 14.43], [-1.28, 9.93, 14.43], [-1.28, 9.03, 15.71], [-2.55, 8.12, 15.71], [-2.55, 7.22, 16.98], [-1.28, 9.93, 16.98], [-1.27, 9.05, 18.31], [-2.55, 8.15, 18.29], [-2.55, 7.1, 19.4], [-1.27, 10.01, 19.56], [2.55, 3.42, 7.01], [3.83, 2.76, 6.79], [-1.28, 12.63, 8.01], [-2.55, 11.76, 8.03], [-2.55, 10.83, 9.35], [-1.28, 13.54, 9.33], [-1.28, 12.64, 10.6], [-2.55, 11.73, 10.6], [2.55, 3.61, 11.88], [3.83, 2.71, 11.88], [-1.28, 12.64, 13.16], [-2.55, 11.73, 13.16], [-2.55, 10.83, 14.43], [3.83, 2.71, 14.43], [-1.28, 12.64, 15.71], [-2.55, 11.73, 15.71], [-2.56, 10.82, 16.96], [3.82, 2.7, 16.98], [-1.28, 12.63, 18.28], [-2.57, 11.73, 18.26], [-2.55, 10.64, 19.3], [-1.3, 13.49, 19.52], [-0.0, 3.42, 7.01], [1.28, 2.76, 6.79], [1.28, 1.8, 8.01], [-0.0, 0.92, 8.03], [0.0, 14.44, 9.35], [1.28, 2.71, 9.33], [1.28, 1.81, 10.6], [0.0, 0.9, 10.6], [0.0, 3.61, 11.88], [1.28, 2.71, 11.88], [1.28, 1.81, 13.16], [0.0, 0.9, 13.16], [5.11, 3.61, 14.43], [1.28, 2.71, 14.43], [1.28, 1.81, 15.71], [0.0, 0.9, 15.71], [5.09, 3.6, 16.98], [1.27, 2.69, 16.99], [1.25, 1.78, 18.31], [-0.03, 0.88, 18.3], [-0.06, 14.26, 19.42], [1.22, 2.7, 19.54], [-0.0, 7.03, 7.01], [1.28, 6.38, 6.79], [1.28, 5.41, 8.01], [-0.0, 4.53, 8.03], [0.0, 3.61, 9.35], [1.28, 6.32, 9.33], [1.28, 5.42, 10.6], [0.0, 4.51, 10.6], [0.0, 7.22, 11.88], [1.28, 6.32, 11.88], [1.28, 5.42, 13.16], [0.0, 4.51, 13.16], [0.0, 3.61, 14.43], [1.28, 6.32, 14.43], [1.28, 5.42, 15.71], [0.0, 4.51, 15.71], [0.0, 3.59, 16.96], [1.28, 6.32, 16.98], [1.3, 5.4, 18.3], [0.01, 4.53, 18.27], [0.0, 3.42, 19.25], [1.29, 6.42, 19.5], [-0.0, 10.64, 7.01], [1.28, 9.99, 6.79], [1.28, 9.02, 8.01], [-0.0, 8.14, 8.03], [0.0, 7.22, 9.35], [1.28, 9.93, 9.33], [1.28, 9.03, 10.6], [0.0, 8.12, 10.6], [0.0, 10.83, 11.88], [1.28, 9.93, 11.88], [1.28, 9.03, 13.16], [0.0, 8.12, 13.16], [0.0, 7.22, 14.43], [1.28, 9.93, 14.43], [1.28, 9.03, 15.71], [0.0, 8.12, 15.71], [0.0, 7.22, 16.96], [1.28, 9.93, 16.98], [1.29, 9.04, 18.28], [0.0, 8.17, 18.27], [0.03, 7.09, 19.29], [1.3, 9.94, 19.5], [-0.0, 14.25, 7.01], [-3.83, 9.99, 6.79], [-3.83, 9.02, 8.01], [-0.0, 11.76, 8.03], [0.0, 10.83, 9.35], [-3.83, 9.93, 9.33], [-3.83, 9.03, 10.6], [0.0, 11.73, 10.6], [5.11, 3.61, 11.88], [-3.83, 9.93, 11.88], [-3.83, 9.03, 13.16], [0.0, 11.73, 13.16], [0.0, 10.83, 14.43], [-3.83, 9.93, 14.43], [-3.83, 9.03, 15.71], [0.0, 11.73, 15.71], [0.0, 10.83, 16.99], [-3.83, 9.93, 16.98], [-3.84, 9.01, 18.26], [0.01, 11.75, 18.26], [0.03, 10.8, 19.52], [-3.84, 9.95, 19.55], [2.55, 7.03, 7.01], [-1.28, 2.76, 6.79], [3.83, 5.41, 8.01], [2.55, 4.53, 8.03], [2.55, 3.61, 9.35], [3.83, 6.32, 9.33], [3.83, 5.42, 10.6], [2.55, 4.51, 10.6], [2.55, 7.22, 11.88], [3.83, 6.32, 11.88], [3.83, 5.42, 13.16], [2.55, 4.51, 13.16], [2.55, 3.61, 14.43], [3.83, 6.32, 14.43], [3.83, 5.42, 15.71], [2.55, 4.51, 15.71], [2.55, 3.61, 17.01], [3.83, 6.31, 16.98], [3.81, 5.37, 18.3], [2.54, 4.51, 18.3], [2.53, 3.51, 19.62], [-1.28, 2.78, 19.51], [-2.55, 7.03, 7.01], [-1.28, 6.38, 6.79], [-1.28, 5.41, 8.01], [2.55, 8.14, 8.03], [2.55, 7.22, 9.35], [-1.28, 6.32, 9.33], [-1.28, 5.42, 10.6], [2.55, 8.12, 10.6], [-2.55, 7.22, 11.88], [-1.28, 6.32, 11.88], [-1.28, 5.42, 13.16], [2.55, 8.12, 13.16], [2.55, 7.22, 14.43], [-1.28, 6.32, 14.43], [-1.28, 5.42, 15.71], [2.55, 8.12, 15.71], [2.56, 7.21, 16.96], [-1.27, 6.32, 16.98], [-1.26, 5.41, 18.28], [2.57, 8.15, 18.26], [2.56, 7.09, 19.32], [-1.24, 6.38, 19.51], [-3.08, 6.89, 33.57], [-3.47, 9.94, 33.3], [-0.32, 10.79, 32.89], [-1.31, 9.37, 31.03], [-3.26, 6.63, 30.39], [-3.49, 9.91, 30.03], [0.7, 12.23, 28.12], [-1.24, 9.48, 27.64], [-3.18, 6.74, 27.15], [-2.35, 11.46, 25.26], [-4.31, 8.76, 24.74], [-1.16, 9.67, 24.15], [-2.21, 8.1, 22.46], [-2.21, 11.79, 21.77], [0.84, 12.36, 21.26], [0.33, 4.48, 33.57], [-0.07, 7.53, 33.3], [-2.02, 4.78, 32.89], [2.09, 6.97, 31.03], [0.14, 4.22, 30.39], [-0.09, 7.5, 30.03], [-1.0, 6.21, 28.12], [2.17, 7.08, 27.64], [0.23, 4.34, 27.15], [0.97, 9.08, 25.25], [-0.96, 6.35, 24.74], [2.22, 7.21, 24.35], [1.26, 5.83, 22.59], [0.93, 9.18, 21.89], [-1.08, 6.03, 21.61], [-1.38, 12.91, 33.57], [3.33, 5.12, 33.3], [1.38, 2.37, 32.89], [0.39, 0.95, 31.03], [-1.56, 12.64, 30.39], [3.32, 5.09, 30.03], [2.4, 3.8, 28.12], [0.47, 1.06, 27.64], [-1.47, 12.76, 27.15], [-0.67, 3.06, 25.25], [2.55, 3.92, 24.78], [0.61, 1.18, 24.34], [4.83, 3.48, 22.45], [-0.46, 2.98, 21.97], [2.62, 4.15, 21.64]], "largest_force_eV_per_A": 0.095}, "run_times": ["structure search with the learned potential PET-MAD and D3 (221 atoms): 720 s on 16 vCPUs (AMD EPYC).", "r²SCAN+rVV10 potentials and edges of a bulk crystal in our DFT code (2 atoms): 5 s on 16 vCPUs (AMD EPYC).", "HSE06 band edges of a bulk crystal in our DFT code (2 atoms): 6 s on 16 vCPUs (AMD EPYC).", "r²SCAN+rVV10 relaxation of a slab in our DFT code, 4 runs (45 to 221 atoms): 74 to 1,794 s each on 16 vCPUs (AMD EPYC, Intel Xeon).", "r²SCAN+rVV10 single point of a slab in our DFT code (221 atoms): 476 s on 60 vCPUs (Intel Xeon).", "r²SCAN+rVV10 single point of a slab in our DFT code, 2 runs (45 to 176 atoms): 68 to 153 s each on 16 vCPUs (AMD EPYC)."]}